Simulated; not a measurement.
{"reaction": "HfF4 + SiHCl → Hf(SiHClF)F3", "what": "Insertion in the gas: SiHCl inserts into the Hf–F bond.", "about": "One reaction of two uncharged molecules in the gas. The first is a precursor for atomic layer or chemical vapour deposition, a fragment of one or the product of its earlier exchanges, and the other a co-reactant, etchant, by-product or radical that it may meet. Such reactions run where doses overlap, and are only analogues of those on a surface. The reaction was listed by rule, so the same pair may react faster in another way, and its molecules may never have been made. Each is taken as a monomer, though some, such as BH3 and many of Al's, dimerise. Formulas show which atoms are joined, and no multiple bonds.", "method": {"program": "PySCF 2.15.1, in Gaussian basis sets with density fitting. Elements beyond Kr have scalar-relativistic core potentials, and lighter ones no relativity.", "search": "The learned potential OrbMol-v2 searched each molecule's shapes, conformers and spins. It sought the path from random guesses with the bonds half made, and by drawing the free molecules together, and followed each saddle down on both sides. Isomers of one complex are taken to interconvert freely.", "structures": "The lowest few forms of each molecule and the lowest path's saddles were relaxed in ωB97X-D3(BJ), in def2-TZVP with def2-SVP on C and H. So were that path's intermediates, and the reactants' complex and the deepest one where the potential binds them by over 34 kJ/mol, in one whole spin. That functional also gave the harmonic vibrations (by finite differences), the dipoles, the Mayer bond orders and the Hirshfeld charges, whose free atoms are spherical, spin-restricted Hartree–Fock ones.", "energies": "Single points on those structures in def2-TZVPD, with no counterpoise correction. ωB97M-V is the main method, and each molecule has the spin that is lowest in it. Open shells are unrestricted, and so is a singlet saddle, pair's complex or molecule with a partly filled d shell, where ωB97X-D3(BJ) finds that lower. Those states were tested for stability only in that functional, from which the others start. The d⁰ molecules of Cr, Ru and Os were tested too, unless a doubt says otherwise, but are taken as open shells only where all four functionals prefer that by 8 kJ/mol or more, since exact exchange favours it. Other singlet molecules are restricted and untested. r²SCAN has no exact exchange, and usually puts barriers too low. Spin–orbit coupling is left out, but for the levels of free O, OH and halogen atoms, which are from separate first-order PBE0 runs in our DFT code.", "CCSD(T)": "On restricted Hartree–Fock orbitals with a frozen core, in def2-TZVPP, plus MP2's change on going to def2-QZVPP. It isn't extrapolated to a complete basis. Transition metals' outer s and p shells, and the d shells of Ga to Br and In to I, are correlated in these valence bases with no counterpoise correction, which overbinds their saddles and complexes (by up to 26 kJ/mol, or 39%, in a few tests in MP2).", "thermal_terms": "Ideal gases at 1 bar, of rigid rotors with unscaled harmonic vibrations, each in one conformer. The entropy of modes under about 100 cm⁻¹ is damped by Grimme's formula. All the methods share these terms.", "rates": "Transition-state theory from the free reactants over each saddle, with Eckart's tunnelling. That is in series with their meeting, as hard spheres 5 Å across, and with the products' parting, by detailed balance with such a meeting (or for a single product, with its falling apart at kT/h). They're forward rates, in the limit of high pressure, with any complex in a steady state. An error of 10 kJ/mol changes one eightfold at 300 °C. The shared entropies' error can be tenfold too, and isn't in the spread."}, "known_errors": ["Against measurements on small molecules, ωB97M-V missed three of our five marks. Its reaction enthalpies are off by 7 kJ/mol on average (8%) in 27 cases with no transition metal, which passed, and by 20 (24%) in 14 with one, which missed. Its 16 rates of abstraction are off threefold on average, which passed. Its 12 other rates are off twentyfold, and their changes between like cases by 106%, which missed. The worst are its only two of transition metals: Ti(NMe2)4 with NH3 is ten million times too slow, for no known reason, and Fe(CO)4 with H2, which changes spin, 20,000 times too fast. Its 20 activation energies are off by 7 kJ/mol (42%), which missed. In that order CCSD(T), which lacks that Ti case, is off by 6%, 16%, elevenfold, eightfold and 21%. Four more cases have no calculated rate. Nearly all the rates are of silanes and germanes, and none is of Mo, W, Ru, Rh or Ir, nor of an exchange between centres, a silylation, an addition to an oxo or a transfer of O.", "In 47 random cases with a rate, most of them small, a separate search from other random starts gave one over ten times higher in 1 (2%), by 300,000 times, and over ten times lower in 2.", "DFT refines only the potential's lowest saddle for a stage, unless that fails. "], "molecules": {"HfF4": {"spin": "singlet", "reacting_bonds": ["Hf–F 1.90 Å, order 0.98"], "charges_e": ["Hf +1.07"], "dipole_D": 0.01, "symmetry_number": 12}, "SiHCl": {"spin": "singlet", "dipole_D": 1.05, "symmetry_number": 1}, "Hf(SiHClF)F3": {"spin": "singlet", "reacting_bonds": ["Hf–Si 2.68 Å, order 0.79", "Si–F 1.60 Å, order 1.12"], "charges_e": ["Hf +0.80", "Si +0.29"], "dipole_D": 1.69, "symmetry_number": 1}}, "the_parted_bond_in_the_product": "Hf–F 3.78 Å, order 0.00", "reaction_enthalpy_at_298_K_kJ_mol": {"ωB97M-V": -92.9, "PW6B95-D3(BJ)": -103.2, "PBE0-D3(BJ)": -109.1, "r²SCAN-D4": -113.5, "CCSD(T)": -96.3, "range": "20.6 kJ/mol, 20% of their mean size", "signs": "agree"}, "of_which_zero_point_kJ_mol": 10.3, "reaction_entropy_at_298_K_J_mol_K": -145.6, "ωB97M-V_reaction_free_energy_at_1_bar_kJ_mol": {"100 °C": -37.9, "200 °C": -22.5, "300 °C": -7.1, "400 °C": 8.3}, "paths": [{"whole_spin": "singlet", "tries": 64, "path": "The lowest found. A lower one may exist.", "stages": [{"no_barrier": "On the potential the free reactants can fall together into an intermediate with both the old and the new bonds with no barrier. ωB97X-D3(BJ) single points at 23 places on that approach, from +0 to -146 kJ/mol over those molecules in their lowest spins, show none over 4 kJ/mol, though one between two of them wouldn't show, and that functional and basis tend to bind more than ωB97M-V does."}, {"saddle_between": "an intermediate with both the old and the new bonds and the product, by descents in DFT", "imaginary_mode_cm-1": "85i", "enthalpy_over_the_free_reactants_at_298_K_kJ_mol": {"ωB97M-V": -73.3, "PW6B95-D3(BJ)": -82.9, "PBE0-D3(BJ)": -89.5, "r²SCAN-D4": -94.6, "CCSD(T)": -74.6, "range": "21.3 kJ/mol, 26% of their mean size", "signs": "agree"}, "of_which_zero_point_kJ_mol": 9.6, "entropy_at_298_K_J_mol_K": -155.8, "parting": ["Hf–F 2.61 Å, order 0.12"], "forming": ["Hf–Si 2.65 Å, order 0.87", "Si–F 1.67 Å, order 0.91"], "charge_on_the_first_reactants_atoms_e": -0.07, "structure_Å": "Hf 0.00 0.00 0.00; F 0.90 -0.07 1.67; F -1.30 1.38 0.09; F -0.86 -1.59 -0.57; F 2.17 -1.08 -0.98; Si 1.94 0.38 -1.77; H 3.23 1.10 -1.69; Cl 1.65 -0.03 -3.75"}], "lowest_complexes_found": [{"what": "an intermediate with both the old and the new bonds", "enthalpy_over_the_free_reactants_at_298_K_kJ_mol": {"ωB97M-V": -111.5, "PW6B95-D3(BJ)": -115.2, "PBE0-D3(BJ)": -106.8, "r²SCAN-D4": -114.4, "range": "8.4 kJ/mol, 8% of their mean size", "signs": "agree"}, "entropy_at_298_K_J_mol_K": -156.7, "parting": ["Hf–F 2.23 Å, order 0.31"], "forming": ["Hf–Si 2.91 Å, order 0.19", "Si–F 1.76 Å, order 0.73"], "other_bonds_between_the_two": ["Hf–H 2.17 Å, order 0.23", "Hf–Cl 2.62 Å, order 0.44"], "charge_on_the_first_reactants_atoms_e": -0.12}]}], "rates": {"°C": [100, 200, 300, 400], "log10_rate_constant_cm3_per_molecule_and_s": {"ωB97M-V": [-9.5, -9.5, -9.4, -9.5], "PW6B95-D3(BJ)": [-9.5, -9.5, -9.4, -9.4], "PBE0-D3(BJ)": [-9.5, -9.5, -9.4, -9.4], "r²SCAN-D4": [-9.5, -9.5, -9.4, -9.4], "CCSD(T)": [-9.5, -9.5, -9.4, -9.5], "range": [0.0, 0.0, 0.0, 0.1]}, "ωB97M-V_log10_chance_per_collision": [0.0, 0.0, 0.0, -0.1], "ωB97M-V_limited_at_300_°C_by": "the reactants' meeting, so this is only a ceiling, and the need to line up can make the real rate far lower", "ωB97M-V_tunnelling_factor_at_the_highest_saddle": [1.0, 1.0, 1.0, 1.0]}, "doubts": ["A single product has to lose its energy in collisions, so at a reactor's low pressure the rate can be far lower, or the product may fall apart in another way.", "Some of these results are doubtful; see the notes after them."], "notes_on_the_results": {"doubts": ["Its highest saddle lies below the free reactants in electronic energy, where transition-state theory overstates the rate.", "In the product an atom bridges the metal and a Si (Si–Cl 2.18 Å, order 0.87), which its formula doesn't show."]}, "run_times": ["search over shapes, conformers and spins, with the learned potential OrbMol-v2, 3 runs (3 to 8 atoms): 14 to 21 s each on 4 vCPUs (AMD EPYC, Intel Xeon).", "ωB97X-D3(BJ) relaxations and vibrations, and single points in four functionals, in PySCF, 2 runs (5 to 8 atoms): 80 to 300 s each on 8 vCPUs (AMD EPYC).", "ωB97X-D3(BJ) relaxations and vibrations, and single points in four functionals, in PySCF (3 atoms): 33 s on 4 vCPUs (AMD EPYC).", "search for a reaction's path, with the learned potential OrbMol-v2 (8 atoms): 184 s on 16 vCPUs (AMD EPYC).", "ωB97X-D3(BJ) single points along a path, in PySCF (8 atoms): 372 s on 8 vCPUs (AMD EPYC).", "ωB97X-D3(BJ) saddle search and vibrations, and single points in four functionals, in PySCF (8 atoms): 904 s on 8 vCPUs (AMD EPYC).", "ωB97X-D3(BJ) relaxation of a complex, its vibrations, and single points in four functionals, in PySCF, 2 runs (8 atoms): 533 to 659 s each on 8 vCPUs (AMD EPYC).", "CCSD(T) in a triple-zeta basis, and MP2 in that and a quadruple-zeta one, in PySCF, 2 runs (8 atoms): 812 to 1,386 s each on 16 vCPUs (AMD EPYC).", "CCSD(T) in a triple-zeta basis, and MP2 in that and a quadruple-zeta one, in PySCF (5 atoms): 209 s on 8 vCPUs (AMD EPYC).", "CCSD(T) in a triple-zeta basis, and MP2 in that and a quadruple-zeta one, in PySCF (3 atoms): 40 s on 4 vCPUs (AMD EPYC)."]}